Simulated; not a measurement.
{"material": "R-3m Bi(01-12) on C2/m CuNbO₃(110)", "family": "metals on semiconductors and insulators", "design": {"substrate": "CuNbO3", "film": "Bi", "fit": 1}, "method": "One abrupt interface between two stoichiometric slabs in vacuum, at 0 K, with the film strained to the substrate. Indices are on the axes of each space group's standard setting. Each crystal was relaxed beforehand in r²SCAN+rVV10 in VASP. The learned potential PET-MAD ranked its faces and endings, and with D3 chose the arrangement, and but for magnetic metals and some other magnets set the film's thinning and inner displacements and each slab's far face, which DFT holds as they are. r²SCAN+rVV10 in our DFT code (PAW, 480 eV, dipole correction) relaxed up to 6 Å on each side of the interface, and the same atoms of each slab alone, for up to three pairs of endings. The values are those of the pair with the highest work of separation less the cost of its two cuts, which is the potential's less what the bare slabs gain in DFT. Band edges are those of the unstrained bulk crystals in HSE06, plus any spin–orbit shift from r²SCAN in VASP, lined up by the atoms' potentials in each slab's middle, and followed to the interface along any field there.", "check_against_measurements": {"summary": "The barriers were compared with published measurements on 249 pairs, whatever face was measured and with a pair's two barriers related by its measured gap, and were 0.45 eV off for electrons and 0.53 for holes (root mean square), with the largest misses on wide gaps. Their differences between two substrates under one metal beat predicting none, though for electrons only narrowly without the gaps of over 5 eV, but those between two metals on one substrate didn't: they were 0.44 eV off against 0.38, though 70% of those measured at 0.2 eV or more had the right sign. The works were compared with those of 62 pairs, mostly from liquid drops on ceramics or glass and then raised by 28% (the median by which the solid metals' calculated surface energies exceed their liquids' measured surface tensions), and were 0.76 J/m² too high on average, most of all on nitrides, SiC and diamond, and their differences were worse than predicting none (1.04 against 0.54 J/m²). The dipole is unchecked. Where two metals' barriers were calculated to differ by 0.65 eV or more, the measured difference was typically a third of that, so a ranking of metals is the calculation's, and may not hold in real contacts. The 25 electron barriers that were calculated at 0.6 eV or less, with 1.5 eV or more for holes, were 0.5 eV too low on average. About a fifth of the library was added after this comparison: most of its magnets, ordered alloys and semimetals, every crystal of over 24 atoms, and those with Pr, Nd or a noble gas. Eleven electron barriers with those metals, seven of them Cr's, were then 0.77 eV off, or 0.43 without Cr on BN, which was 2.2 eV too low. Three more were stopped unfinished.", "properties": {"electron barrier": {"bar": "missed, with an error in a change of substrate of 0.63 eV, against a bar of 0.40 and 1.31 for predicting no change", "least_change_taken_as_resolved": "0.65 eV"}, "hole barrier": {"bar": "missed, with an error in a change of substrate of 0.80 eV, against a bar of 0.40 and 1.71 for predicting no change", "least_change_taken_as_resolved": "0.8 eV"}}, "failed": {"a barrier's change between two metals on one substrate": "an error of 0.44 eV, against a bar of 0.40 and 0.38 for predicting no change", "work of separation": "an error in a change of 1.04 J/m², against a bar of 0.45 and 0.54 for predicting no change"}}, "warnings": ["Nothing tests whether the two crystals would react, or whether this interface could be grown. Other faces, endings or oxygen contents can give very different values."], "caution": "Some of these results are doubtful; see the notes after them.", "substrate": {"formula": "CuNbO3", "space_group": "C2/m", "lattice_lengths_A": [9.458, 8.445, 6.685], "face": "(110)", "cells_in_the_ending": 1, "outer_planes_before_relaxing": "O, CuO at 0.5 Å, CuNbO at 0.9 Å, NbO at 1.2 Å", "hse06_gap_eV": 2.24, "r2scan_rvv10_gap_without_spin_orbit_coupling_eV": 1.28, "spin_orbit_coupling_included": true, "bare_ionisation_energy_eV": 6.62, "bare_electron_affinity_eV": 4.38}, "film": {"formula": "Bi", "space_group": "R-3m", "lattice_lengths_A": [4.524, 4.524, 12.052], "face": "(01-12)", "cells_in_the_ending": 1, "outer_planes_before_relaxing": "Bi₂, Bi₂ at 3.4 Å", "note": "The lattice lengths are the unstrained crystal's, and the bare levels the strained film's.", "bare_work_function_eV": 3.91}, "fit": "2 cells of Bi(01-12) on 1 of CuNbO₃(110), with [2-201] along [1-10], in 42.4 Å² and 96 atoms; the film is strained by +1.9% and −4.1% in the plane and +0.9% along its normal", "values": {"electron_barrier_eV": 0.17, "hole_barrier_eV": 2.07, "work_of_separation_J_per_m2": 0.49, "shortest_distance_across_A": 2.81, "interface_dipole_eV": -0.64}, "standard_errors": {"work_of_separation_J_per_m2": 0.04, "electron_barrier_eV": 0.23, "hole_barrier_eV": 0.23, "interface_dipole_eV": 0.38}, "definitions": {"electron_barrier_eV": "The substrate's conduction edge less the Fermi level.", "hole_barrier_eV": "The Fermi level less the substrate's valence edge.", "work_of_separation_J_per_m2": "The energy to part the interface into two relaxed slabs, with the film still strained.", "shortest_distance_across_A": "The shortest distance between an atom of the substrate and one of the film.", "interface_dipole_eV": "How far joining raises the film's levels against the substrate's, from where a common vacuum level puts them.", "standard_errors": "Rough allowances for tied endings, a field in a slab, charge in r²SCAN's bands or a semimetal's gap on the k-mesh. They aren't statistical, and leave out the method's own error."}, "search": ["the learned potential PET-MAD, with D3's dispersion, relaxed 32 placings of 2 pairs of endings, and has a work of separation of 0.56 J/m² for this one", "CuNbO₃ ends, before relaxing and in one cell of its face, in O, CuO at 0.5 Å, CuNbO at 0.9 Å, NbO at 1.2 Å", "Bi ends, before relaxing and in one cell of its face, in Bi₂, Bi₂ at 3.4 Å"], "other_endings": ["in the same DFT with CuNbO₃ ending in O, O at 0.9 Å, CuNbO at 1.4 Å, NbO at 1.7 Å, which ranks 0.04 J/m² behind: electron barrier 0.38 eV, hole barrier 1.86 eV, dipole −1.27 eV and work of separation 0.41 J/m² (its joined cell's furthest atom, of Bi, moved 0.54 Å)", "another pair of endings ties with the first, in this ranking or in the potential's alone, so its values could have come first"], "bonding": "shortest distance across 2.81 Å (Bi–O, the film's atom first); contacts within 1.17 times their covalent radii and 0.7 Å of both atoms' shortest: Bi–Cu 4.7 per nm² at 2.96–3.21 Å", "structure": {"cell_A": [[6.34, 0.0, 0.0], [0.178, 6.682, 0.0], [0.0, 0.0, 50.4]], "symbols": "O O Cu Nb O Cu Nb O O O O O O Nb Cu O Nb Cu O O O O Cu Nb O Cu Nb O O O O O O Nb Cu O Nb Cu O O O O Cu Nb O Cu Nb O O O O O O Nb Cu O Nb Cu O O O O Cu Nb O Cu Nb O O O O O O Nb Cu O Nb Cu O O Bi Bi Bi Bi Bi Bi Bi Bi Bi Bi Bi Bi Bi Bi Bi Bi", "substrate_atoms": 80, "positions_from_the_learned_potential_A": [[2.15, 4.81, 6.74], [4.49, 3.45, 7.17], [2.86, 6.42, 7.17], [2.48, 3.26, 7.63], [0.74, 2.47, 7.39], [5.19, 5.12, 7.27], [5.35, 1.79, 7.91], [3.36, 1.39, 7.58], [5.73, 0.06, 7.52], [2.53, 3.65, 9.43], [5.35, 2.05, 9.79], [1.98, 6.18, 10.74], [4.55, 4.63, 11.09], [2.53, 4.52, 11.18], [2.63, 0.95, 11.39], [0.78, 3.62, 11.47], [5.43, 2.86, 11.52], [5.24, 6.21, 11.79], [3.38, 2.52, 11.95], [5.88, 1.11, 12.36], [2.69, 4.68, 13.19], [5.2, 3.28, 13.58], [3.49, 6.26, 13.76], [3.15, 2.92, 14.05], [1.44, 2.17, 14.09], [5.91, 4.86, 14.18], [6.04, 1.32, 14.38], [4.01, 1.16, 14.45], [0.35, 6.34, 14.85], [3.31, 3.71, 15.73], [5.97, 2.22, 16.12], [2.77, 6.28, 17.0], [5.27, 4.78, 17.4], [3.24, 4.61, 17.46], [3.38, 1.07, 17.67], [1.5, 3.76, 17.76], [6.14, 3.01, 17.8], [5.97, 6.36, 18.09], [4.08, 2.65, 18.27], [0.25, 1.26, 18.66], [3.4, 4.83, 19.49], [5.91, 3.43, 19.88], [4.21, 6.41, 20.06], [3.86, 3.07, 20.35], [2.16, 2.32, 20.39], [0.28, 5.01, 20.47], [0.42, 1.47, 20.68], [4.72, 1.31, 20.75], [1.07, 6.48, 21.14], [4.03, 3.86, 22.02], [0.34, 2.37, 22.42], [3.48, 6.43, 23.3], [5.99, 4.93, 23.69], [3.95, 4.76, 23.76], [4.09, 1.22, 23.97], [2.22, 3.91, 24.06], [0.51, 3.16, 24.1], [0.34, 6.51, 24.39], [4.8, 2.8, 24.56], [0.97, 1.41, 24.96], [4.12, 4.98, 25.78], [0.27, 3.56, 26.2], [4.94, 6.56, 26.35], [4.56, 3.22, 26.62], [2.88, 2.46, 26.69], [1.02, 5.14, 26.74], [1.13, 1.54, 26.95], [5.45, 1.45, 27.08], [1.87, 6.58, 27.41], [4.64, 4.06, 28.36], [1.13, 2.42, 28.72], [4.23, 6.03, 30.64], [0.31, 4.7, 30.5], [4.64, 4.32, 30.21], [4.76, 0.98, 30.96], [2.93, 3.59, 30.74], [1.18, 2.84, 30.49], [1.0, 6.29, 31.13], [5.51, 2.63, 30.91], [1.5, 1.27, 31.42], [4.66, 4.7, 43.66], [1.59, 5.05, 43.44], [1.51, 4.79, 40.39], [4.78, 5.09, 40.54], [1.41, 1.43, 37.18], [1.58, 5.09, 36.91], [1.51, 4.84, 33.8], [4.76, 5.01, 34.03], [1.4, 1.36, 43.66], [4.67, 1.71, 43.44], [4.59, 1.45, 40.39], [1.52, 1.75, 40.54], [4.67, 4.71, 37.06], [4.67, 1.68, 36.94], [4.58, 1.34, 33.84], [1.49, 1.77, 34.11]], "relaxed_positions_A": [[2.15, 4.81, 6.74], [4.49, 3.45, 7.17], [2.86, 6.42, 7.17], [2.48, 3.26, 7.63], [0.74, 2.47, 7.39], [5.19, 5.12, 7.27], [5.35, 1.79, 7.91], [3.36, 1.39, 7.58], [5.73, 0.06, 7.52], [2.53, 3.65, 9.43], [5.35, 2.05, 9.79], [1.98, 6.18, 10.74], [4.55, 4.63, 11.09], [2.53, 4.52, 11.18], [2.63, 0.95, 11.39], [0.78, 3.62, 11.47], [5.43, 2.86, 11.52], [5.24, 6.21, 11.79], [3.38, 2.52, 11.95], [5.88, 1.11, 12.36], [2.69, 4.68, 13.19], [5.2, 3.28, 13.58], [3.49, 6.26, 13.76], [3.15, 2.92, 14.05], [1.44, 2.17, 14.09], [5.91, 4.86, 14.18], [6.04, 1.32, 14.38], [4.01, 1.16, 14.45], [0.35, 6.34, 14.85], [3.31, 3.71, 15.73], [5.97, 2.22, 16.12], [2.77, 6.28, 17.0], [5.27, 4.78, 17.4], [3.24, 4.61, 17.46], [3.38, 1.07, 17.67], [1.5, 3.76, 17.76], [6.14, 3.01, 17.8], [5.97, 6.36, 18.09], [4.08, 2.65, 18.27], [0.25, 1.26, 18.66], [3.4, 4.83, 19.49], [5.91, 3.43, 19.88], [4.21, 6.41, 20.06], [3.86, 3.07, 20.35], [2.16, 2.32, 20.39], [0.28, 5.01, 20.47], [0.42, 1.47, 20.68], [4.72, 1.31, 20.75], [1.07, 6.48, 21.14], [4.03, 3.86, 22.02], [0.34, 2.37, 22.42], [3.48, 6.43, 23.3], [5.99, 4.93, 23.69], [3.95, 4.76, 23.76], [4.09, 1.22, 23.97], [2.22, 3.91, 24.06], [0.51, 3.16, 24.1], [0.34, 6.51, 24.39], [4.8, 2.8, 24.56], [0.97, 1.41, 24.96], [4.12, 4.98, 25.78], [0.28, 3.57, 26.2], [4.94, 6.55, 26.34], [4.57, 3.22, 26.62], [2.87, 2.46, 26.67], [1.01, 5.15, 26.75], [1.13, 1.58, 26.97], [5.44, 1.45, 27.05], [1.84, 6.6, 27.41], [4.66, 4.03, 28.35], [1.12, 2.46, 28.72], [4.28, 6.08, 30.51], [0.3, 4.74, 30.54], [4.64, 4.34, 30.22], [4.77, 1.01, 30.91], [2.92, 3.66, 30.75], [1.18, 2.88, 30.51], [1.01, 6.34, 31.09], [5.52, 2.68, 30.96], [1.51, 1.31, 31.41], [4.63, 4.68, 43.69], [1.56, 5.04, 43.47], [1.48, 4.78, 40.41], [4.75, 5.07, 40.56], [1.38, 1.37, 37.26], [1.57, 5.04, 36.96], [1.47, 4.76, 33.83], [4.74, 5.04, 34.06], [1.38, 1.34, 43.69], [4.64, 1.69, 43.47], [4.56, 1.44, 40.41], [1.49, 1.73, 40.56], [4.65, 4.71, 37.12], [4.65, 1.69, 36.97], [4.53, 1.35, 33.85], [1.47, 1.73, 34.18]], "largest_force_eV_per_A": 0.024}, "notes_on_the_results": {"known_limit": "So thin a slab of Bi(01-12) tends to pair its four planes into two bilayers, and then lacks the bulk's interior. Against measurements of liquid metals on crystals with a gap, this method's works of separation did worse than predicting no change. They are those of ideal, clean faces, and can be many times the measured ones, above all on diamond, SiC and nitrides.", "warnings": ["Alone, the slab of CuNbO₃ has states deep in its gap, as a face that isn't fully reconstructed does. Its bare levels, the dipole and the work may therefore be far from a real surface's.", "The Fermi level has reached r²SCAN's own conduction band, whose carriers hold it back, so the barriers are less sure. The edges are read just behind the relaxed atoms."]}, "run_times": ["structure search with the learned potential PET-MAD and D3 (96 atoms): 244 s on 16 vCPUs (AMD EPYC).", "r²SCAN+rVV10 potentials and edges of a bulk crystal in our DFT code (20 atoms): 20 s on 16 vCPUs (Intel Xeon).", "HSE06 band edges of a bulk crystal in our DFT code (20 atoms): 8 s on 60 vCPUs (AMD EPYC).", "r²SCAN+rVV10 relaxation of a slab in our DFT code, 5 runs (16 to 96 atoms): 28 to 645 s each on 16 vCPUs (AMD EPYC, Intel Xeon).", "r²SCAN+rVV10 single point of a slab in our DFT code, 5 runs (16 to 96 atoms): 32 to 313 s each on 16 vCPUs (AMD EPYC, Intel Xeon)."]}